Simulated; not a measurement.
{"property": "segregation of a dopant, solute or vacancy to a planar fault", "host": "InN", "host_structure": "wurtzite", "fault": "I2 stacking fault on (0 0 0 1)", "guest": "Si on a site of N, at a charge of −1", "series": ["Guests on sites of N at the I2 stacking fault on (0 0 0 1) in wurtzite InN"], "definition": "A segregation energy is that of the cell with the guest at a site, less that with it at the reference, 11.1 Å from the fault's middle. A negative one means that the fault binds the guest. The cell has a uniform background of opposite charge, and no free carriers. The record is for this charge alone, which needn't be the stable one. The fault is polar: in r²SCAN an electron's potential energy steps by −0.19 eV across it, as the height rises towards the cation face. So a negative guest lies 0.190 eV higher anywhere below the fault, until free carriers screen the step. Its energies are shifted to count from the crystal on the other side, with the repeated cell's own field taken out. Every method takes r²SCAN's step, so they agree more than they otherwise would.", "method": "r²SCAN, with plane waves and PAW, in a fixed periodic cell of 192 sites, in which the faults lie 23 Å apart and the guest 12.3 Å from its images. The learned potential PET-MAD, which knows no charge, relaxed 24 starts, with the guest or its neighbours pushed off each site. r²SCAN relaxed every atom, from each ideal site, shaken and without symmetry. The plane waves faded out smoothly about a cutoff of 510 eV, with Gaussian smearing of 0.01 eV, and energies are taken to zero width. The k-mesh was 2×2×1, shifted off Γ. The DFT code's search for lower electronic states ran on each final structure, and included magnetic ones. HSE06 and PBEsol repeated the main sites as single points on r²SCAN's structures, at 480 and 480 eV. The structures were scaled by 0.998 for PBEsol, which brings the pure host to that functional's own volume. There is no spin–orbit coupling, and no vibration or temperature. Neighbours are listed out to 2.64 Å, or to 1.22 times the nearest one's distance if that is more.", "known_errors": "No segregation energy has been checked against a measurement. Wider or longer cells moved ten guests' energies by 0.003 eV (3%) on average, and at most by 0.019. A search with about three times the starts, and harder shakes, changed one of 32 cases drawn at random by over 0.01 eV: an interstitial H, by 0.08. None of those guests had a lone pair.", "segregation_energy_on_the_site_nearest_the_fault's_middle_eV": {"r2SCAN": -0.089, "HSE06": -0.102, "PBEsol": -0.065}, "agreement": "The methods agree on the sign. They span 0.037, or 43% of their mean size.", "sites": [{"height_ang": -0.35, "segregation_energy_eV": {"r2SCAN": -0.089, "HSE06": -0.102, "PBEsol": -0.065}, "r2SCAN": {"without_the_guest": {"stacking": "cubic", "neighbours_ang": "3 In at 2.166, 1 In at 2.174", "bader_charge_e": -1.53}, "neighbours_ang": "3 In at 2.429, 1 In at 2.444", "move_off_the_site_ang": 0.0, "bader_charge_e": -0.55, "gap_on_a_mesh_that_misses_the_band_edges_eV": 0.6}}, {"height_ang": 2.52, "segregation_energy_eV": {"r2SCAN": -0.084, "HSE06": -0.098, "PBEsol": -0.064}, "r2SCAN": {"without_the_guest": {"stacking": "cubic", "neighbours_ang": "3 In at 2.164, 1 In at 2.174", "bader_charge_e": -1.54}, "neighbours_ang": "3 In at 2.429, 1 In at 2.436", "move_off_the_site_ang": 0.02, "bader_charge_e": -0.58, "gap_on_a_mesh_that_misses_the_band_edges_eV": 0.67}}, {"height_ang": -3.22, "segregation_energy_eV": {"r2SCAN": 0.08}, "r2SCAN": {"without_the_guest": {"stacking": "hexagonal", "neighbours_ang": "4 In at 2.165", "bader_charge_e": -1.54}, "neighbours_ang": "3 In at 2.428, 1 In at 2.448", "move_off_the_site_ang": 0.01, "bader_charge_e": -0.57, "gap_on_a_mesh_that_misses_the_band_edges_eV": 0.51}}, {"height_ang": 5.39, "segregation_energy_eV": {"r2SCAN": -0.004}, "r2SCAN": {"without_the_guest": {"stacking": "hexagonal", "neighbours_ang": "3 In at 2.162, 1 In at 2.168", "bader_charge_e": -1.55}, "neighbours_ang": "3 In at 2.428, 1 In at 2.438", "move_off_the_site_ang": 0.01, "bader_charge_e": -0.6, "gap_on_a_mesh_that_misses_the_band_edges_eV": 0.63}}, {"height_ang": -8.95, "segregation_energy_eV": {"r2SCAN": 0.19}, "r2SCAN": {"without_the_guest": {"stacking": "hexagonal", "neighbours_ang": "3 In at 2.163, 1 In at 2.168", "bader_charge_e": -1.55}, "neighbours_ang": "3 In at 2.427, 1 In at 2.441", "move_off_the_site_ang": 0.02, "bader_charge_e": -0.6, "gap_on_a_mesh_that_misses_the_band_edges_eV": 0.49}}, {"height_ang": 11.12, "role": "the reference", "stands_at_eV": 0.0, "r2SCAN": {"without_the_guest": {"stacking": "hexagonal", "neighbours_ang": "3 In at 2.163, 1 In at 2.168", "bader_charge_e": -1.55}, "neighbours_ang": "3 In at 2.427, 1 In at 2.441", "move_off_the_site_ang": 0.02, "bader_charge_e": -0.6, "gap_on_a_mesh_that_misses_the_band_edges_eV": 0.52}}], "clean_fault_r2SCAN": {"energy_mJ_per_m2": 83.4, "expansion_along_the_normal_ang": 0.038, "volume_for_each_site_ang3": 15.62}, "perfect_crystal_r2SCAN": {"space_group": "P6_3mc (186)", "unstrained_cell_to_which_the_indices_refer": {"a_ang": 3.548, "b_ang": 3.548, "c_ang": 5.722, "alpha": 90.0, "beta": 90.0, "gamma": 120.0}, "bulk_modulus_at_fixed_shape_and_sites_GPa": 140, "unstrained_gap_eV": 0.08}, "structures_r2SCAN": {"about": "The atoms are those nearest the guest, in Å from it, with z along the fault's normal.", "cell_ang": [[10.643, -6.145, 0.0], [0.0, 12.289, 0.0], [-1.774, -1.024, 22.926]], "at_a_height_of_-0.35_ang": ["Si 0.000 0.000 0.000", "In 1.986 1.146 0.798", "In -0.004 -2.296 0.798", "In -1.990 1.143 0.799", "In -0.001 0.002 -2.444", "N 1.831 -1.056 -2.972", "N -1.832 -1.056 -2.974", "N 0.000 2.117 -2.972", "N -1.843 3.160 0.006", "N 1.816 -3.177 0.006", "N 1.841 3.164 0.007", "N 3.661 0.012 0.007", "N 1.838 1.059 2.987", "N -3.664 0.011 0.006", "N -1.821 -3.180 0.005", "N -1.843 1.058 2.987", "N -0.003 -2.129 2.986"], "at_the_reference": ["Si 0.000 0.000 0.000", "In -1.982 -1.144 0.808", "In 0.004 2.290 0.807", "In 1.985 -1.141 0.807", "In 0.000 -0.001 -2.441", "In 0.002 0.002 3.489", "N 1.830 -1.056 -2.973", "N 0.001 2.112 -2.973", "N -1.829 -1.057 -2.974", "N 1.846 -3.157 0.018", "N -1.832 -1.056 2.985", "N 1.835 -1.055 2.983", "N -1.811 3.178 0.018", "N -1.845 -3.160 0.018", "N -3.659 -0.017 0.018", "N 0.002 2.119 2.983", "N 1.816 3.181 0.018", "N 3.662 -0.017 0.018"]}, "run_times": ["r²SCAN relaxation of the perfect crystal, in the DFT code (4 atoms): 14 s on 8 vCPUs (AMD EPYC).", "r²SCAN relaxation of a fault, with single points of it and of the perfect crystal, in the DFT code, 2 runs (16 to 36 atoms): 78 to 188 s each on 16 vCPUs (AMD EPYC).", "a search of a guest's sites and forms on the learned potential PET-MAD (192 atoms): 82 s on 16 vCPUs (Intel Xeon).", "r²SCAN runs of the wide cell without a guest, in the DFT code, 2 runs (192 atoms): 25 to 160 s each on 16 vCPUs (AMD EPYC).", "r²SCAN relaxation and single point of a guest at one site, in the DFT code, 6 runs (192 atoms): 516 to 2,806 s each on 16 vCPUs (AMD EPYC, Intel Xeon).", "HSE06 single points on r²SCAN's structures, in the DFT code (192 atoms): 73 s on one H100.", "PBEsol search for the perfect crystal's volume, in the DFT code (4 atoms): 5 s on 8 vCPUs (AMD EPYC).", "PBEsol single points on r²SCAN's structures, in the DFT code, 3 runs (192 atoms): 235 to 578 s each on 16 vCPUs (AMD EPYC, Intel Xeon)."]}